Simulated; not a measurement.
{"series": "Ordered monolayers: R = 11-aminoundecyl; bare Ta(110); 4.35 molecules per nm²", "what_changes": "the head", "about": "These values are gathered from the members' own records, and the series may have further members that aren't given here. A pair of members is compared in the methods that have both. The methods disagree on it if two put it in opposite orders, each by more than any stated margin, and it's otherwise too close to tell if one is within that margin. Signs are counted likewise. A percentage is null where the mean size is within the margin. Agreement between methods doesn't show that they're right.", "quantities": [{"quantity": "the energy of the equation, per molecule, in eV", "methods_and_checks": ["Plane-wave PAW DFT in VASP 6.6.1, at 0 K with no vibrations. rev-vdW-DF2 relaxed the structures, and r²SCAN+rVV10, optB88-vdW and BEEF-vdW are single points on those. These calculations missed our marks against measured monolayers, as their changes of work function are off by 69 to 87%, mostly too negative, and their energies are unchecked. A second, harder search of 55 random layers found a packing over 0.1 eV lower for 3 of them, by up to 0.3 eV (16%). It moved their changes of work function, which depend strongly on the packing, by about 0.14 eV (12%) on average, and by up to 1.6 eV."], "members": [{"member": "R–COOH → RCOO* + ½ H₂", "note": "A carboxylate has bent over, and binds through its carbon too, with two single C–O bonds. Its dipole is unlike the upright form's.", "rev-vdW-DF2": -4.25, "r²SCAN+rVV10": -4.66, "optB88-vdW": -4.65, "BEEF-vdW": -3.61}, {"member": "R–PO(OH)₂ → RPO₃H* + ½ H₂", "rev-vdW-DF2": -3.97, "r²SCAN+rVV10": -4.2, "optB88-vdW": -4.52, "BEEF-vdW": -3.54}, {"member": "R–SH → RS* + ½ H₂", "rev-vdW-DF2": -3.7, "r²SCAN+rVV10": -3.98, "optB88-vdW": -3.99, "BEEF-vdW": -3.33}], "agreement": {"margin": 0.1, "all methods": {"on_each_member's_sign": {"agree": 3, "disagree": 0}, "on_each_pair's_order": {"agree": 2, "disagree": 0, "too_close_to_tell": 1}}, "r²SCAN+rVV10 against rev-vdW-DF2": {"on_each_member's_sign": {"agree": 3, "disagree": 0}, "on_each_pair's_order": {"agree": 3, "disagree": 0}, "mean_difference": -0.307, "mean_absolute_difference_as_percent_of_the_mean_size": 7.7, "mean_absolute_difference_in_changes_between_members_as_percent_of_their_mean_size": 32.7}, "optB88-vdW against rev-vdW-DF2": {"on_each_member's_sign": {"agree": 3, "disagree": 0}, "on_each_pair's_order": {"agree": 3, "disagree": 0}, "mean_difference": -0.413, "mean_absolute_difference_as_percent_of_the_mean_size": 10.4, "mean_absolute_difference_in_changes_between_members_as_percent_of_their_mean_size": 47.3}, "BEEF-vdW against rev-vdW-DF2": {"on_each_member's_sign": {"agree": 3, "disagree": 0}, "on_each_pair's_order": {"agree": 2, "disagree": 0, "too_close_to_tell": 1}, "mean_difference": 0.48, "mean_absolute_difference_as_percent_of_the_mean_size": 12.1, "mean_absolute_difference_in_changes_between_members_as_percent_of_their_mean_size": 49.1}}}, {"quantity": "the change of work function, in eV", "methods_and_checks": ["Plane-wave PAW DFT in VASP 6.6.1, at 0 K with no vibrations. rev-vdW-DF2 relaxed the structures, and r²SCAN+rVV10, optB88-vdW and BEEF-vdW are single points on those. These calculations missed our marks against measured monolayers, as their changes of work function are off by 69 to 87%, mostly too negative, and their energies are unchecked. A second, harder search of 55 random layers found a packing over 0.1 eV lower for 3 of them, by up to 0.3 eV (16%). It moved their changes of work function, which depend strongly on the packing, by about 0.14 eV (12%) on average, and by up to 1.6 eV."], "members": [{"member": "R–COOH → RCOO* + ½ H₂", "note": "A carboxylate has bent over, and binds through its carbon too, with two single C–O bonds. Its dipole is unlike the upright form's.", "rev-vdW-DF2": -2.38, "r²SCAN+rVV10": -2.57, "optB88-vdW": -2.31, "BEEF-vdW": -2.26}, {"member": "R–PO(OH)₂ → RPO₃H* + ½ H₂", "rev-vdW-DF2": -2.02, "r²SCAN+rVV10": -2.23, "optB88-vdW": -1.98, "BEEF-vdW": -1.95}, {"member": "R–SH → RS* + ½ H₂", "rev-vdW-DF2": -3.21, "r²SCAN+rVV10": -3.39, "optB88-vdW": -3.17, "BEEF-vdW": -3.1}], "agreement": {"margin": 0.3, "all methods": {"on_each_member's_sign": {"agree": 3, "disagree": 0}, "on_each_pair's_order": {"agree": 3, "disagree": 0}}, "r²SCAN+rVV10 against rev-vdW-DF2": {"on_each_member's_sign": {"agree": 3, "disagree": 0}, "on_each_pair's_order": {"agree": 3, "disagree": 0}, "mean_difference": -0.193, "mean_absolute_difference_as_percent_of_the_mean_size": 7.6, "mean_absolute_difference_in_changes_between_members_as_percent_of_their_mean_size": 2.5}, "optB88-vdW against rev-vdW-DF2": {"on_each_member's_sign": {"agree": 3, "disagree": 0}, "on_each_pair's_order": {"agree": 3, "disagree": 0}, "mean_difference": 0.05, "mean_absolute_difference_as_percent_of_the_mean_size": 2.0, "mean_absolute_difference_in_changes_between_members_as_percent_of_their_mean_size": 2.5}, "BEEF-vdW against rev-vdW-DF2": {"on_each_member's_sign": {"agree": 3, "disagree": 0}, "on_each_pair's_order": {"agree": 3, "disagree": 0}, "mean_difference": 0.1, "mean_absolute_difference_as_percent_of_the_mean_size": 3.9, "mean_absolute_difference_in_changes_between_members_as_percent_of_their_mean_size": 4.2}}}]}